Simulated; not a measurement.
{"material": "Pm-3m ThTe(100) on Pnma Ba₅P₄(010)", "family": "metals on semiconductors and insulators", "design": {"substrate": "Ba5P4", "film": "ThTe", "fit": 1}, "method": "Our DFT code. r²SCAN+rVV10 with PAW at 480 eV and a dipole correction, on two stoichiometric slabs that meet at one interface, in vacuum. A metal's slab is about 12 Å thick, and another's about 18 to 22 Å, or less in the densest crystals. The learned potential PET-MAD, with D3, thins the strained film, relaxes each slab's far face, and searches the placings of a few stored endings. It moves a magnetic metal, and some other magnets, only as a whole, and those thin as a usual metal does. For up to three pairs of endings, DFT then relaxes up to 6 Å on each side of the interface, with the rest of the film rigid, and the same atoms of each slab alone. The values are those of the pair with the highest work of separation less the cost of its two cuts, which is the potential's less what the bare slabs gain in DFT. Band edges are the unstrained bulk crystals' in HSE06, plus spin–orbit shifts from r²SCAN in VASP where an element is as heavy as Cu (in a magnet, only with Se, Br, Te or I). They are lined up by the atoms' potentials in each slab's middle, and followed to the interface along any field there. Where a metal's carriers enter r²SCAN's own bands, they are read just behind the relaxed atoms. The crystals were relaxed once beforehand in VASP's r²SCAN+rVV10, and PET-MAD ranked their faces.", "check_against_measurements": {"summary": "The barriers were compared with published measurements on 249 pairs, whatever face was measured and with a pair's two barriers related by its measured gap, and were 0.45 eV off for electrons and 0.53 for holes (root mean square), with the largest misses on wide gaps. Their differences between two substrates under one metal beat predicting none, though for electrons only narrowly without the gaps of over 5 eV, but those between two metals on one substrate didn't: they were 0.44 eV off against 0.38, though 70% of those measured at 0.2 eV or more had the right sign. The works were compared with those of 62 pairs, mostly from liquid drops on ceramics or glass and then raised by 28% (the median by which the solid metals' calculated surface energies exceed their liquids' measured surface tensions), and were 0.76 J/m² too high on average, most of all on nitrides, SiC and diamond, and their differences were worse than predicting none (1.04 against 0.54 J/m²). The dipole is unchecked. Where two metals' barriers were calculated to differ by 0.65 eV or more, the measured difference was typically a third of that, so a ranking of metals is the calculation's, and may not hold in real contacts. The 25 electron barriers that were calculated at 0.6 eV or less, with 1.5 eV or more for holes, were 0.5 eV too low on average. About a fifth of the library was added after this comparison: most of its magnets, ordered alloys and semimetals, every crystal of over 24 atoms, and those with Pr, Nd or a noble gas. Eleven electron barriers with those metals, seven of them Cr's, were then 0.77 eV off, or 0.43 without Cr on BN, which was 2.2 eV too low. Three more were stopped unfinished.", "properties": {"electron barrier": {"bar": "missed, with an error in a change of substrate of 0.63 eV, against a bar of 0.40 and 1.31 for predicting no change", "least_change_taken_as_resolved": "0.65 eV"}, "hole barrier": {"bar": "missed, with an error in a change of substrate of 0.80 eV, against a bar of 0.40 and 1.71 for predicting no change", "least_change_taken_as_resolved": "0.8 eV"}}, "failed": {"a barrier's change between two metals on one substrate": "an error of 0.44 eV, against a bar of 0.40 and 0.38 for predicting no change", "work of separation": "an error in a change of 1.04 J/m², against a bar of 0.45 and 0.54 for predicting no change"}}, "known_limit": "Against measurements of liquid metals on crystals with a gap, this method's works of separation did worse than predicting no change. They are those of ideal, clean faces, and can be many times the measured ones, above all on diamond, SiC and nitrides.", "no_result": "The band edges of bulk Ba₅P₄ couldn't be calculated, so no DFT was run on the interface. The electrons did not reach self-consistency.", "run_times": ["structure search with the learned potential PET-MAD and D3 (84 atoms): 124 s on 16 vCPUs (AMD EPYC).", "r²SCAN+rVV10 potentials and edges of a bulk crystal in our DFT code (36 atoms): 35 s on 16 vCPUs (Intel Xeon).", "HSE06 band edges of a bulk crystal in our DFT code (36 atoms): 22 s on 60 vCPUs (AMD EPYC).", "a step, with no result: 1,760 s on 16 vCPUs (AMD EPYC)."]}